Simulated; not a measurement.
{"series": "Selective deposition: Ru(EtCp)(dmpd) [(2,4-dimethylpentadienyl)(ethylcyclopentadienyl)ruthenium] on a layer of EtOH [ethanol] on each surface", "what_changes": "the surface", "about": "These values are gathered from the members' own records, and the series may have further members that aren't given here. A pair of members is compared in the methods that have both. The methods disagree on it if two put it in opposite orders, each by more than any stated margin, and it's otherwise too close to tell if one is within that margin. Signs are counted likewise. A percentage is null where the mean size is within the margin. Agreement between methods doesn't show that they're right.", "quantities": [{"quantity": "the whole precursor's adsorption energy on the full layer, in eV", "methods_and_checks": ["Plane-wave PAW DFT on slabs in the DFT code. Learned potentials proposed the structures, r²SCAN+rVV10 converged them, and any other method is a single point on those. Energies have no zero-point terms. Each member has the fastest of its searched reactions, by transition-state theory at 250 °C and 10 Pa, so the sort can change along the series. A product can fall back until its by-product leaves, or until a further step uses it up, which is assumed to take a second. An H atom that splits off an arriving molecule on a metal is assumed not to return. The layer is one packing in a small periodic cell, on an ideal slab, and a missing molecule repeats in every cell. A real layer has a range of gaps, and boundaries and dirt, and can spread aside to make room. A co-reactant can also change it, as by hydrolysing a silane's remaining ligands. So these numbers don't say whether a real film grows. No barrier in a layer has been checked against a measurement. Forty cases on layers were searched again, from another seed and with twice the effort. In r²SCAN+rVV10, 76 bound states moved by 0.06 eV on average (5% of the binding), and three were lower by 0.2 to 0.9 eV. 126 reactions' tops moved by 0.15 eV (13% of their mean distance from the gas's level): 12 were lower by 0.2 to 1.3 eV, and 14 higher by 0.2 to 1.0. So the fastest rate at 250 °C moved over a hundredfold on 17 of 75 faces. Both searches share their potentials and their rules for sites, and can miss the same path. These are calculated steps on ideal slabs, and no forecast of whether or where a film grows, even where the methods agree. A rule that we built on such steps called 22 of 50 published cases of selective deposition rightly (44%), where always saying “no selectivity” gets 25."], "members": [{"member": "bare Ru(0001)", "r²SCAN+rVV10": -0.61, "rev-vdW-DF2": -0.53, "optB88-vdW": -0.77}]}, {"quantity": "the energy of the fastest reaction's top on the full layer, from the reactants, in eV", "methods_and_checks": ["Plane-wave PAW DFT on slabs in the DFT code. Learned potentials proposed the structures, r²SCAN+rVV10 converged them, and any other method is a single point on those. Energies have no zero-point terms. Each member has the fastest of its searched reactions, by transition-state theory at 250 °C and 10 Pa, so the sort can change along the series. A product can fall back until its by-product leaves, or until a further step uses it up, which is assumed to take a second. An H atom that splits off an arriving molecule on a metal is assumed not to return. The layer is one packing in a small periodic cell, on an ideal slab, and a missing molecule repeats in every cell. A real layer has a range of gaps, and boundaries and dirt, and can spread aside to make room. A co-reactant can also change it, as by hydrolysing a silane's remaining ligands. So these numbers don't say whether a real film grows. No barrier in a layer has been checked against a measurement. Forty cases on layers were searched again, from another seed and with twice the effort. In r²SCAN+rVV10, 76 bound states moved by 0.06 eV on average (5% of the binding), and three were lower by 0.2 to 0.9 eV. 126 reactions' tops moved by 0.15 eV (13% of their mean distance from the gas's level): 12 were lower by 0.2 to 1.3 eV, and 14 higher by 0.2 to 1.0. So the fastest rate at 250 °C moved over a hundredfold on 17 of 75 faces. Both searches share their potentials and their rules for sites, and can miss the same path. These are calculated steps on ideal slabs, and no forecast of whether or where a film grows, even where the methods agree. A rule that we built on such steps called 22 of 50 published cases of selective deposition rightly (44%), where always saying “no selectivity” gets 25."], "members": [{"member": "bare Ru(0001)", "note": "Ru(EtCp)(dmpd) → C₁₄H₁₉Ru* + H*, by C–H scission. Somewhere on its path inhibitors have moved across the face, with no barrier calculated for that.", "r²SCAN+rVV10": 1.1, "rev-vdW-DF2": 1.39, "optB88-vdW": 1.13}]}, {"quantity": "the whole precursor's adsorption energy on the layer with one molecule missing, in eV", "methods_and_checks": ["Plane-wave PAW DFT on slabs in the DFT code. Learned potentials proposed the structures, r²SCAN+rVV10 converged them, and any other method is a single point on those. Energies have no zero-point terms. Each member has the fastest of its searched reactions, by transition-state theory at 250 °C and 10 Pa, so the sort can change along the series. A product can fall back until its by-product leaves, or until a further step uses it up, which is assumed to take a second. An H atom that splits off an arriving molecule on a metal is assumed not to return. The layer is one packing in a small periodic cell, on an ideal slab, and a missing molecule repeats in every cell. A real layer has a range of gaps, and boundaries and dirt, and can spread aside to make room. A co-reactant can also change it, as by hydrolysing a silane's remaining ligands. So these numbers don't say whether a real film grows. No barrier in a layer has been checked against a measurement. Forty cases on layers were searched again, from another seed and with twice the effort. In r²SCAN+rVV10, 76 bound states moved by 0.06 eV on average (5% of the binding), and three were lower by 0.2 to 0.9 eV. 126 reactions' tops moved by 0.15 eV (13% of their mean distance from the gas's level): 12 were lower by 0.2 to 1.3 eV, and 14 higher by 0.2 to 1.0. So the fastest rate at 250 °C moved over a hundredfold on 17 of 75 faces. Both searches share their potentials and their rules for sites, and can miss the same path. These are calculated steps on ideal slabs, and no forecast of whether or where a film grows, even where the methods agree. A rule that we built on such steps called 22 of 50 published cases of selective deposition rightly (44%), where always saying “no selectivity” gets 25."], "members": [{"member": "bare Ru(0001)", "r²SCAN+rVV10": -0.64, "rev-vdW-DF2": -0.53, "optB88-vdW": -0.78}]}, {"quantity": "the energy of the fastest reaction's top on the layer with one molecule missing, from the reactants, in eV", "methods_and_checks": ["Plane-wave PAW DFT on slabs in the DFT code. Learned potentials proposed the structures, r²SCAN+rVV10 converged them, and any other method is a single point on those. Energies have no zero-point terms. Each member has the fastest of its searched reactions, by transition-state theory at 250 °C and 10 Pa, so the sort can change along the series. A product can fall back until its by-product leaves, or until a further step uses it up, which is assumed to take a second. An H atom that splits off an arriving molecule on a metal is assumed not to return. The layer is one packing in a small periodic cell, on an ideal slab, and a missing molecule repeats in every cell. A real layer has a range of gaps, and boundaries and dirt, and can spread aside to make room. A co-reactant can also change it, as by hydrolysing a silane's remaining ligands. So these numbers don't say whether a real film grows. No barrier in a layer has been checked against a measurement. Forty cases on layers were searched again, from another seed and with twice the effort. In r²SCAN+rVV10, 76 bound states moved by 0.06 eV on average (5% of the binding), and three were lower by 0.2 to 0.9 eV. 126 reactions' tops moved by 0.15 eV (13% of their mean distance from the gas's level): 12 were lower by 0.2 to 1.3 eV, and 14 higher by 0.2 to 1.0. So the fastest rate at 250 °C moved over a hundredfold on 17 of 75 faces. Both searches share their potentials and their rules for sites, and can miss the same path. These are calculated steps on ideal slabs, and no forecast of whether or where a film grows, even where the methods agree. A rule that we built on such steps called 22 of 50 published cases of selective deposition rightly (44%), where always saying “no selectivity” gets 25."], "members": [{"member": "bare Ru(0001)", "note": "Ru(EtCp)(dmpd) → C₁₄H₁₉Ru* + H*, by C–H scission. Somewhere on its path inhibitors have moved across the face, with no barrier calculated for that.", "r²SCAN+rVV10": 0.42, "rev-vdW-DF2": 0.72, "optB88-vdW": 0.46}]}]}